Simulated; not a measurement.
{"series": "Wet etching by H₃PO₄ with H₃O⁺, with 3 further water molecules: SiF₃ bound to another Si through O", "what_changes": "the group that leaves", "about": "These values are gathered from the members' own records, and the series may have further members that aren't given here. A pair of members is compared in the methods that have both. The methods disagree on it if two put it in opposite orders, each by more than any stated margin, and it's otherwise too close to tell if one is within that margin. Signs are counted likewise. A percentage is null where the mean size is within the margin. Agreement between methods doesn't show that they're right.", "quantities": [{"quantity": "the free-energy barrier at 25 °C, in kJ/mol, as the largest rise from the separate reactants, their complex or an intermediate", "methods_and_checks": ["Each cluster is a free molecule, whose name gives the bond that breaks after a dash, or as atoms 1 and 2 of its SMILES, and one step's rate isn't a film's etch rate. The functionals' values are def2-TZVPD single points by PySCF 2.15.1, in SMD water unless another continuum is named, on B3LYP-D4's structures, which a learned potential proposed, and with B3LYP-D4's vibrations. Any CCSD(T) is Psi4 1.11's DLPNO, with MP2's correction to the basis limit and ωB97M-V's solvation. The separate reactants are the cluster alone, and the etchant with its waters, each at 1 mol/L but for water, which is pure. Every method's barrier is along the path whose top is the lowest found by ωB97M-V, though it may start from a minimum beside that path, and every method's highest free energy is on that same path, which needn't be the lowest by the other methods. These calculations missed their check against measurements. ωB97M-V's barriers are 13 kJ/mol (17%) off on average for molecules in water, and order 49 of 53 clearly different pairs rightly, but its differences are about as far off as the measured ones are large. Against films' etch rates it's 27 kJ/mol (30%) off for Si, Ge and their compounds, and 44 (54%) too low for metals' oxides. It orders only 24 of 35 clear pairs of films rightly, and wrongly makes nitride faster than silica in dilute HF, and Ge slower than Si in H₂O₂.", "The etchant's parts start together, and the cost of bringing them together from a dilute bath is left out."], "members": [{"member": "SiF₃–OSiH₃", "note": "Associative. Its zero leaves out the coming together of H₃PO₄ and H₃O⁺ from a dilute bath, whose free energy is +10 kJ/mol by ωB97M-V at 1 mol/L, from three waters round each. Its record lists a doubt.", "ωB97M-V": 66.5, "PBE0-D3(BJ)": 61.6, "r²SCAN-D4": 60.2, "LC-ωPBE-D3(BJ)": 67.1, "ωB97M-V in C-PCM": 87.1}, {"member": "SiF₃–OSi(OH)₃", "note": "Associative. Its zero leaves out the coming together of H₃PO₄ and H₃O⁺ from a dilute bath, whose free energy is +10 kJ/mol by ωB97M-V at 1 mol/L, from three waters round each.", "ωB97M-V": 64.2, "PBE0-D3(BJ)": 65.4, "r²SCAN-D4": 59.2, "LC-ωPBE-D3(BJ)": 66.8, "ωB97M-V in C-PCM": 79.0}], "agreement": {"margin": 4.0, "all methods": {"on_each_member's_sign": {"agree": 2, "disagree": 0}, "on_each_pair's_order": {"agree": 0, "disagree": 0, "too_close_to_tell": 1}}, "PBE0-D3(BJ) against ωB97M-V": {"on_each_member's_sign": {"agree": 2, "disagree": 0}, "on_each_pair's_order": {"agree": 0, "disagree": 0, "too_close_to_tell": 1}, "mean_difference": -1.85, "mean_absolute_difference_as_percent_of_the_mean_size": 4.7, "mean_absolute_difference_in_changes_between_members_as_percent_of_their_mean_size": null}, "r²SCAN-D4 against ωB97M-V": {"on_each_member's_sign": {"agree": 2, "disagree": 0}, "on_each_pair's_order": {"agree": 0, "disagree": 0, "too_close_to_tell": 1}, "mean_difference": -5.65, "mean_absolute_difference_as_percent_of_the_mean_size": 8.6, "mean_absolute_difference_in_changes_between_members_as_percent_of_their_mean_size": null}, "LC-ωPBE-D3(BJ) against ωB97M-V": {"on_each_member's_sign": {"agree": 2, "disagree": 0}, "on_each_pair's_order": {"agree": 0, "disagree": 0, "too_close_to_tell": 1}, "mean_difference": 1.6, "mean_absolute_difference_as_percent_of_the_mean_size": 2.4, "mean_absolute_difference_in_changes_between_members_as_percent_of_their_mean_size": null}, "ωB97M-V in C-PCM against ωB97M-V": {"on_each_member's_sign": {"agree": 2, "disagree": 0}, "on_each_pair's_order": {"agree": 0, "disagree": 0, "too_close_to_tell": 1}, "mean_difference": 17.7, "mean_absolute_difference_as_percent_of_the_mean_size": 27.1, "mean_absolute_difference_in_changes_between_members_as_percent_of_their_mean_size": null}}}, {"quantity": "the path's highest free energy above the separate reactants at 25 °C, in kJ/mol", "methods_and_checks": ["Each cluster is a free molecule, whose name gives the bond that breaks after a dash, or as atoms 1 and 2 of its SMILES, and one step's rate isn't a film's etch rate. The functionals' values are def2-TZVPD single points by PySCF 2.15.1, in SMD water unless another continuum is named, on B3LYP-D4's structures, which a learned potential proposed, and with B3LYP-D4's vibrations. Any CCSD(T) is Psi4 1.11's DLPNO, with MP2's correction to the basis limit and ωB97M-V's solvation. The separate reactants are the cluster alone, and the etchant with its waters, each at 1 mol/L but for water, which is pure. Every method's barrier is along the path whose top is the lowest found by ωB97M-V, though it may start from a minimum beside that path, and every method's highest free energy is on that same path, which needn't be the lowest by the other methods. These calculations missed their check against measurements. ωB97M-V's barriers are 13 kJ/mol (17%) off on average for molecules in water, and order 49 of 53 clearly different pairs rightly, but its differences are about as far off as the measured ones are large. Against films' etch rates it's 27 kJ/mol (30%) off for Si, Ge and their compounds, and 44 (54%) too low for metals' oxides. It orders only 24 of 35 clear pairs of films rightly, and wrongly makes nitride faster than silica in dilute HF, and Ge slower than Si in H₂O₂.", "The etchant's parts start together, and the cost of bringing them together from a dilute bath is left out."], "members": [{"member": "SiF₃–OSiH₃", "ωB97M-V": 66.5, "PBE0-D3(BJ)": 61.6, "r²SCAN-D4": 60.2, "LC-ωPBE-D3(BJ)": 67.1, "ωB97M-V in C-PCM": 87.1}, {"member": "SiF₃–OSi(OH)₃", "ωB97M-V": 64.2, "PBE0-D3(BJ)": 65.4, "r²SCAN-D4": 59.2, "LC-ωPBE-D3(BJ)": 66.8, "ωB97M-V in C-PCM": 79.0}], "agreement": {"margin": 4.0, "all methods": {"on_each_member's_sign": {"agree": 2, "disagree": 0}, "on_each_pair's_order": {"agree": 0, "disagree": 0, "too_close_to_tell": 1}}, "PBE0-D3(BJ) against ωB97M-V": {"on_each_member's_sign": {"agree": 2, "disagree": 0}, "on_each_pair's_order": {"agree": 0, "disagree": 0, "too_close_to_tell": 1}, "mean_difference": -1.85, "mean_absolute_difference_as_percent_of_the_mean_size": 4.7, "mean_absolute_difference_in_changes_between_members_as_percent_of_their_mean_size": null}, "r²SCAN-D4 against ωB97M-V": {"on_each_member's_sign": {"agree": 2, "disagree": 0}, "on_each_pair's_order": {"agree": 0, "disagree": 0, "too_close_to_tell": 1}, "mean_difference": -5.65, "mean_absolute_difference_as_percent_of_the_mean_size": 8.6, "mean_absolute_difference_in_changes_between_members_as_percent_of_their_mean_size": null}, "LC-ωPBE-D3(BJ) against ωB97M-V": {"on_each_member's_sign": {"agree": 2, "disagree": 0}, "on_each_pair's_order": {"agree": 0, "disagree": 0, "too_close_to_tell": 1}, "mean_difference": 1.6, "mean_absolute_difference_as_percent_of_the_mean_size": 2.4, "mean_absolute_difference_in_changes_between_members_as_percent_of_their_mean_size": null}, "ωB97M-V in C-PCM against ωB97M-V": {"on_each_member's_sign": {"agree": 2, "disagree": 0}, "on_each_pair's_order": {"agree": 0, "disagree": 0, "too_close_to_tell": 1}, "mean_difference": 17.7, "mean_absolute_difference_as_percent_of_the_mean_size": 27.1, "mean_absolute_difference_in_changes_between_members_as_percent_of_their_mean_size": null}}}]}